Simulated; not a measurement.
{"series": "Pairs of an interstitial H with a defect between the sites in 4H-SiC, at the charge +1", "what_changes": "the partner", "about": "These values are gathered from the members' own records, and the series may have further members that aren't given here. A pair of members is compared in the methods that have both. The methods disagree on it if two put it in opposite orders, each by more than any stated margin, and it's otherwise too close to tell if one is within that margin. Signs are counted likewise. A percentage is null where the mean size is within the margin. Agreement between methods doesn't show that they're right.", "quantities": [{"quantity": "the relaxation volume with the Fermi level tied to the conduction band's edge, in Å³", "methods_and_checks": ["Plane-wave PAW DFT, from supercells' stresses, with each method on its own lattice. Against measurements, and as a share of their mean size, HSE06 missed the volumes of 12 dopants in Si, Ge, GaAs and diamond by 20% on average, the pressure shifts of 16 levels in Si, Ge, GaAs and InP by 19%, and the traceless dipoles of 6 defects in Si and diamond by 26%, with every clear sign right. Most of those levels' shifts are largely the band's own. No other host was checked, and so no oxide or nitride."], "members": [{"member": "an interstitial C", "HSE06": 13.6, "DD-r²SCAN": 13.8, "r²SCAN": 14.0}, {"member": "an interstitial N", "HSE06": 12.2, "DD-r²SCAN": 12.4, "r²SCAN": 12.6}, {"member": "an interstitial O", "HSE06": 11.6, "DD-r²SCAN": 11.7, "r²SCAN": 12.0}], "agreement": {"margin": 0.7, "all methods": {"on_each_member's_sign": {"agree": 3, "disagree": 0}, "on_each_pair's_order": {"agree": 2, "disagree": 0, "too_close_to_tell": 1}}, "DD-r²SCAN against HSE06": {"on_each_member's_sign": {"agree": 3, "disagree": 0}, "on_each_pair's_order": {"agree": 2, "disagree": 0, "too_close_to_tell": 1}, "mean_difference": 0.167, "mean_absolute_difference_as_percent_of_the_mean_size": 1.3, "mean_absolute_difference_in_changes_between_members_as_percent_of_their_mean_size": 5.0}, "r²SCAN against HSE06": {"on_each_member's_sign": {"agree": 3, "disagree": 0}, "on_each_pair's_order": {"agree": 2, "disagree": 0, "too_close_to_tell": 1}, "mean_difference": 0.4, "mean_absolute_difference_as_percent_of_the_mean_size": 3.2, "mean_absolute_difference_in_changes_between_members_as_percent_of_their_mean_size": 0.0}}}]}